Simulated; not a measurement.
{"formula": "Ge5SbTe4", "space_group": "I4/mmm", "property": "plasma frequency and Fermi velocity", "method": {"name": "r²SCAN+rVV10", "program": "The DFT code and BoltzTraP2 26.3.1", "known_error": "In our tests on 28 metals, its plasma frequencies missed the measured ones by 13% in the median and were mostly too high, most of all in the magnets Fe and FeSn, at 1.7 and 2.6 times the measured."}, "notes": ["BoltzTraP2 interpolated the bands from 3927 irreducible k-points. The sums over the Fermi surface are at 300 K, without spin–orbit coupling. The plasma frequency is Drude's, unscreened. All electrons are taken to have one mean free path λ, which isn't calculated. Correlations that make electrons heavier are left out."], "structure": {"cell": {"a": 4.144, "c": 29.729}, "sites": [["Ge", "2a", 0, 0, 0], ["Ge", "4e", 0, 0, 0.2014], ["Ge", "4e", 0, 0, 0.4028], ["Sb", "2b", 0, 0, 0.5], ["Te", "4e", 0, 0, 0.1002], ["Te", "4e", 0, 0, 0.2998]], "relaxed_in": "r²SCAN+rVV10", "starting_structure": "a guess, made by putting other elements into a known structure and scaling its cell"}, "values": {"plasma_frequency_eV": 3.77, "rms_fermi_velocity_1e5_m_per_s": 6.26, "resistivity_times_mean_free_path_1e-16_ohm_m2": 25.2, "lowest_plasma_frequency_eV": 2.87, "highest_plasma_frequency_eV": 4.15, "resistivity_times_mean_free_path_along_best_axis_1e-16_ohm_m2": 21.8, "resistivity_times_mean_free_path_along_worst_axis_1e-16_ohm_m2": 36.3}, "ground_state": {"method": "r²SCAN+rVV10", "program": "dft", "energy_above_hull_meV_per_atom": 100, "magnetic_order": "none"}, "notes_on_the_results": {"notes": ["The plasma frequency is 4.15 eV in the ab plane and 2.87 along c, with a root mean square of 3.77. On their own k-mesh, these sums have 0.35 states per eV and atom at the Fermi level.", "The resistivity times λ is 21.8 × 10⁻¹⁶ Ω m² in the ab plane and 36.3 along c, with a harmonic mean of 25.2."]}, "run_times": {"this_property": ["r²SCAN+rVV10 single point with band energies, 12 runs (10 atoms, 200 k-points): from 9 s (bands at 40 k-points) to 58 s (bands at 1,963 k-points) on 16 vCPUs (AMD EPYC), summing to 5.7 min.", "BoltzTraP2, band interpolation and Boltzmann transport, 5 runs (10 atoms): from 5 s (5 bands, 40 irreducible k-points) to 20 s (6 bands, 1,380 irreducible k-points) on 4 vCPUs (AMD EPYC), summing to 50 s.", "BoltzTraP2, band interpolation and Boltzmann transport (10 atoms, 6 bands, 3,927 irreducible k-points): 74 s on 32 vCPUs (Intel Xeon).", "Together these used 2.2 vCPU-hours."]}}